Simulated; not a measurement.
{"property": "nucleation of a metal on a surface: a small cluster, flat against heaped", "metal": "Ag", "atoms": 2, "substrate": "Ru(0001), with a full layer of H in fcc hollows", "series": ["Ag clusters on Ru(0001), with a full layer of H in fcc hollows, by the number of atoms", "Clusters of 2 atoms on Ru(0001), with a full layer of H in fcc hollows, by the metal", "Clusters of 2 Ag atoms, by the substrate"], "slab": "The slab was cut from the bulk crystal, with 4 atomic layers. The lowest 2 are held at the bulk's places. Its cell has 80 atoms.", "method": "Plane-wave PAW DFT, with a dipole correction, a 3×3 k-mesh and 0.15 eV of Gaussian smearing, from which the energies are extrapolated to none. r²SCAN+rVV10 (cutoff 510 eV) chose the structures. RPBE (510 eV) and PBEsol (510 eV) relaxed those again wherever they give a value, with no wider search. All are on r²SCAN+rVV10's lattice. In the DFT code each final energy had a search for lower electronic states with collinear spins, which doesn't try every magnetic order. There is no spin–orbit, zero-point or thermal term, and no vibrations were calculated. The free atom is in each method's lowest state, which needn't be the real atom's.", "search": "The learned potentials PET-MAD-S v1.6.0 and PET-OMat-S v1.0.0 (with D3) and a third one relaxed 350 random, grown and altered starts, and any that split or came within 4.3 Å of its periodic image was dropped. r²SCAN+rVV10 at 450 eV on a 2×2 k-mesh shifted off Γ began to relax 4 of their low structures, and went on with 3, of which 3 had the full settings. A potential also chose some of the relaxations' steps, but every structure here ends on DFT's own forces (at most 0.06 eV/Å, or 0.08 in the other relaxed methods).", "definitions": "A cluster is heaped if an atom sits on top of others, or stands over 1.2 Å above one and clearly further from the slab, so an upright one counts. Any other is called flat, and can be tilted, puckered or even three-dimensional. Either may be a saddle. One under which a bond of the slab has parted counts apart, as reacted. Reactions, alloying and defects weren't searched for. But for their difference, the energies are of the lower of flat and heaped, and a positive binding is a gain.", "known_errors": "This method missed our own marks against measurements. In r²SCAN+rVV10, dimers' binding on metals had a median error of 47% (0.09 eV; always guessing the measured median gives 34%), too strong in 6 of 14, with the right sign in 10 of 11 changes over 0.1 eV. Lone atoms' binding, nearly all on metals, had a median error of 26% (0.53 eV; always guessing the measured median gives 15%), too strong in 21 of 26, with the right sign in 48 of 62 changes over 0.1 eV. Whether the flat cluster of six is the lower gave the observed wetting in 50 of 59 pairs, and wrongly said 'wets' in 9 and 'does not wet' in 0, while guessing that metals alone are wetted gets 50. No nitride, silica or passivated face was among these. A search of twice the effort from another seed, on 25 random pairs of this sort, ended over 0.1 eV lower for 8 of 129 structures and as much higher for 1 (by at most 1.2 eV, or 11% of that one's binding against free atoms). It found 6 forms that the first hadn't, and missed 3. With a denser mesh (and a metal one layer thicker) or a wider sheet, the binding per atom of 12 clusters of four against free atoms moved by at most 0.09 eV (2%). Heaped less flat moved by at most 0.11 eV (10% of its mean size), but for one case whose new search missed the lowest heap, by 2.0 eV.", "energies_eV": {"heaped less flat, for the whole cluster (positive if flat is lower)": {"r²SCAN+rVV10": 0.98, "RPBE": 0.27, "PBEsol": 0.95}, "binding per atom, against lone adatoms": {"r²SCAN+rVV10": 0.11, "RPBE": 0.06, "PBEsol": 0.13}, "binding of the last atom, against a lone adatom": {"r²SCAN+rVV10": 0.21, "RPBE": 0.13, "PBEsol": 0.26}, "energy per atom over the bulk metal": {"r²SCAN+rVV10": 1.07, "RPBE": 0.84, "PBEsol": 0.99}, "binding per atom, against free atoms": {"r²SCAN+rVV10": 2.1, "RPBE": 1.18, "PBEsol": 2.1}}, "agreement_on_the_sign": {"heaped less flat, for the whole cluster (positive if flat is lower)": "all 3 methods agree", "binding per atom, against lone adatoms": "all 3 methods agree"}, "structures_in_r²SCAN+rVV10": {"surface_cell_ang": [[10.79, 0.0], [-5.39, 9.34]], "flat": {"shape": "a line", "raised_atoms": 0, "distances_between_neighbours_ang": [2.7], "each_atom's_nearest_in_the_slab_ang": ["H 2.10, H 2.13, H 2.31", "H 2.10, H 2.13, H 2.31"], "heights_over_the_clean_slab's_highest_atom_but_H_ang": [2.39, 2.39], "largest_move_of_a_slab_atom_but_H_ang": 0.03, "bader_charge_e": 0.4, "atoms'_Hirshfeld_moments_muB": [0.0, 0.0], "moment_of_the_cell_muB": 0.0, "work_function_eV": 4.16, "binding_within_the_cluster_lifted_off_and_frozen_eV": 1.69, "binding_of_that_frozen_cluster_to_the_slab_eV": 2.52, "distance_to_its_periodic_image_ang": 8.1, "atoms_from_its_middle_ang": ["Ag -0.68 -1.17 0.00", "Ag 0.68 1.17 0.00"], "nearest_slab_atoms_ang": ["H -0.68 -2.82 -1.31", "H 2.10 2.00 -1.31", "H -2.11 -0.37 -1.35", "H -0.73 2.01 -1.35", "H 1.25 -0.72 -1.20", "Ru 0.69 -1.96 -2.37", "Ru 2.04 0.38 -2.37", "Ru -2.03 -1.97 -2.38", "Ru 0.69 2.74 -2.38", "Ru -0.67 0.39 -2.39", "H -3.36 -2.73 -1.35", "H 0.68 4.27 -1.35"]}, "heaped": {"shape": "a line", "raised_atoms": 1, "distances_between_neighbours_ang": [2.57], "each_atom's_nearest_in_the_slab_ang": ["H 4.12", "H 2.14, H 2.14, H 2.14"], "heights_over_the_clean_slab's_highest_atom_but_H_ang": [4.99, 2.45], "largest_move_of_a_slab_atom_but_H_ang": 0.01, "bader_charge_e": 0.09, "atoms'_Hirshfeld_moments_muB": [0.0, 0.0], "moment_of_the_cell_muB": 0.0, "work_function_eV": 4.75, "binding_within_the_cluster_lifted_off_and_frozen_eV": 1.77, "binding_of_that_frozen_cluster_to_the_slab_eV": 1.45, "distance_to_its_periodic_image_ang": 10.7, "atoms_from_its_middle_ang": ["Ag 0.04 -0.21 1.27", "Ag -0.04 0.21 -1.27"], "nearest_slab_atoms_ang": ["H 1.35 1.03 -2.66", "H -1.44 1.02 -2.66", "H -0.05 -1.42 -2.67", "Ru 1.31 -0.57 -3.71", "Ru -1.40 -0.57 -3.71", "Ru -0.05 1.78 -3.71"]}}, "lone_adatom": {"binding_against_the_free_atom_eV": {"r²SCAN+rVV10": 2.0, "RPBE": 1.11, "PBEsol": 1.97}, "in_r²SCAN+rVV10": {"each_atom's_nearest_in_the_slab_ang": ["H 2.10, H 2.10, H 2.10"], "heights_over_the_clean_slab's_highest_atom_but_H_ang": [2.35], "largest_move_of_a_slab_atom_but_H_ang": 0.03, "bader_charge_e": 0.33, "atoms'_Hirshfeld_moments_muB": [0.0], "moment_of_the_cell_muB": 0.0, "work_function_eV": 4.26}}, "free_atom's_unpaired_electrons": {"r²SCAN+rVV10": 1.0, "RPBE": 1.0, "PBEsol": 1.0}, "bulk_metal_cohesive_energy_eV": {"r²SCAN+rVV10": 3.17, "RPBE": 2.02, "PBEsol": 3.09}, "clean_slab_in_r²SCAN+rVV10": {"work_function_eV": 5.06}, "run_times": ["relaxations with a learned potential, and not DFT, 3 runs (81 to 82 atoms): 4 to 7 s each on one shared H100.", "search for a cluster's structures on the learned potential PET-MAD-S v1.6.0, 2 runs (81 to 82 atoms): 104 to 394 s each on 8 vCPUs (AMD EPYC).", "search for a cluster's structures on the learned potential PET-OMat-S v1.0.0, 2 runs (81 to 82 atoms): 93 to 145 s each on 8 vCPUs (AMD EPYC, Intel Xeon).", "r²SCAN+rVV10 points of a first look at a cluster, in the DFT code, 4 runs (81 to 82 atoms): 77 to 422 s each on 8 vCPUs (AMD EPYC 9755, Intel Xeon).", "r²SCAN+rVV10 points of a first look at a cluster (first steps chosen on PET-MAD-S v1.6.0, corrected to them), in the DFT code, 3 runs (81 to 82 atoms): 59 to 573 s each on 8 vCPUs (AMD EPYC, AMD EPYC 9755, Intel Xeon).", "r²SCAN+rVV10 points of a first look at a cluster (first steps chosen on PET-OMat-S v1.0.0, corrected to them), in the DFT code, 3 runs (81 to 82 atoms): 76 to 438 s each on 8 vCPUs (AMD EPYC, AMD EPYC 9755, Intel Xeon).", "r²SCAN+rVV10 points that relax a cluster, with the search for lower states (first steps chosen on PET-MAD-S v1.6.0, corrected to them), in the DFT code, 3 runs (81 to 82 atoms): 925 to 1,576 s each on 16 vCPUs (Intel Xeon, Intel Xeon 6975P-C).", "r²SCAN+rVV10 points that relax a cluster, with the search for lower states (first steps chosen on PET-OMat-S v1.0.0, corrected to them), in the DFT code (82 atoms): 1,018 s on 16 vCPUs (Intel Xeon).", "r²SCAN+rVV10 points that relax a cluster, with the search for lower states, in the DFT code (82 atoms): 1,709 s on 16 vCPUs (AMD EPYC).", "RPBE points that relax a cluster, with the search for lower states (first steps chosen on PET-MAD-S v1.6.0, corrected to them), in the DFT code, 3 runs (81 to 82 atoms): 350 to 616 s each on 16 vCPUs (AMD EPYC, Intel Xeon).", "PBEsol points that relax a cluster, with the search for lower states (first steps chosen on PET-MAD-S v1.6.0, corrected to them), in the DFT code, 3 runs (81 to 82 atoms): 482 to 1,565 s each on 16 vCPUs (Intel Xeon).", "r²SCAN+rVV10 single points of a cluster lifted off its slab, with the search for lower states, in the DFT code, 2 runs (2 atoms): 24 to 36 s each on 8 vCPUs (AMD EPYC 9755).", "RPBE points that relax a cluster, with the search for lower states, in the DFT code (82 atoms): 739 s on 16 vCPUs (AMD EPYC).", "PBEsol points that relax a cluster, with the search for lower states, in the DFT code (82 atoms): 453 s on 16 vCPUs (Intel Xeon).", "r²SCAN+rVV10 relaxation of a clean slab (80 atoms): 507 s on 16 vCPUs (AMD EPYC).", "test of whether clusters break a slab's bonds, on the learned potential PET-MAD-S v1.6.0 (84 atoms): 80 s on 4 vCPUs (Intel Xeon).", "test of whether clusters break a slab's bonds, on the learned potential PET-OMat-S v1.0.0 (84 atoms): 44 s on 4 vCPUs (Intel Xeon).", "drawing of a cluster's random starts, 14 runs (81 to 86 atoms): 2 to 5 s each on 4 vCPUs (Intel Xeon).", "RPBE relaxation of a clean slab, 2 runs (80 atoms): 26 to 483 s each on 16 vCPUs (AMD EPYC).", "PBEsol relaxation of a clean slab, 2 runs (80 atoms): 29 to 568 s each on 16 vCPUs (AMD EPYC).", "r²SCAN+rVV10 single point of a clean slab, with the search for lower states, in the DFT code (80 atoms): 492 s on 16 vCPUs (AMD EPYC).", "r²SCAN+rVV10 states of a free atom in the DFT code (1 atoms): 31 s on 8 vCPUs (AMD EPYC).", "r²SCAN+rVV10 relaxation of a bulk metal in the DFT code (1 atoms): 9 s on 8 vCPUs (AMD EPYC).", "RPBE single point of a clean slab, with the search for lower states, in the DFT code (80 atoms): 256 s on 16 vCPUs (AMD EPYC).", "RPBE states of a free atom in the DFT code (1 atoms): 11 s on 8 vCPUs (AMD EPYC).", "RPBE relaxation of a bulk metal in the DFT code (1 atoms): 8 s on 8 vCPUs (AMD EPYC).", "PBEsol single point of a clean slab, with the search for lower states, in the DFT code (80 atoms): 253 s on 16 vCPUs (AMD EPYC).", "PBEsol states of a free atom in the DFT code (1 atoms): 12 s on 8 vCPUs (AMD EPYC).", "PBEsol relaxation of a bulk metal in the DFT code (1 atoms): 8 s on 8 vCPUs (AMD EPYC)."]}